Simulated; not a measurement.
{"subject": "Diffusion of H along the coincidence interface of Cu(111) with Ta-terminated WC-type TaN(0001)", "series": ["Solutes and the host's own atoms diffusing along the coincidence interface of Cu(111) with Ta-terminated WC-type TaN(0001), in which the moving element changes", "Diffusion of H along interfaces of Cu (fcc), in which the liner or cap changes"], "method": "Plane-wave PAW r²SCAN, at a cutoff of 510 eV, with no spin–orbit coupling, zero-point energy, tunnelling or entropy. The periodic cell has 147 sites and one defect, 8.8 Å from its images. Its size is fixed, as are the atoms at its second interface, 14.7 Å away through the Cu and 11.0 Å on the other side. The perfect crystal's cell has 108 sites, and meshes that are about as dense. A learned potential proposed the defect's forms and the hops between them, some of several atoms at once, from 4.5 Å into the Cu, where heights are negative, to 1.0 Å beyond the interface. The guest wasn't tried on the sites of the TaN or inside that, where it may lie lower. An optimiser of ours then relaxed on r²SCAN's forces the forms that might be lowest, and the forms and saddles of the lowest routes, aiming at 0.03 eV/Å, on 6 k-points and with a Gaussian smearing of 0.25 eV. Those runs had no spin. Hops in which atoms pass from site to site in a ring round the cell were left out. Each relaxed hop was traced from end to end, in steps that move no atom by more than about 0.7 Å, so a short one may have no points but its ends and its top. No frequencies were calculated. Each energy is a single point on 33 k-points, with a search for lower electronic states, extrapolated from a smearing of 0.15 eV. There the program solves a few k-points and interpolates to the rest, and the search's trials take a coarser mesh. The other methods are such single points on r²SCAN's deciding structures, on 33 k-points, scaled to their own volume of Cu: PBEsol (480 eV, lengths × 0.9964) and RPBE (480 eV, lengths × 1.0269). Lengths, charges and moments are r²SCAN's. A route is a chain of hops that carries H on without end, at least partly along the named direction, and its migration barrier is its highest point over that defect's lowest form. Each activation energy counts from the lowest state in its own cell, so where the interface binds the mover it can have a higher one than the crystal and still carry more. An activation energy adds the cost of forming that defect from the lowest state of H in the same cell, with the host's atoms taken from or given to the perfect crystal. H was made to travel only as an interstitial.", "known_errors": "In random cases without a gap, a second search, twice as hard and on another potential, changed the easiest direction's value by 0.03 eV on average (2% of the mean value), and by over 0.1 eV in 4 of 32, and the other direction's by 0.02 eV on average (1% of the mean value), and by over 0.1 eV in 3 of 32. In tests, mostly of metals' grain boundaries, a new search in a cell of about twice the area changed the easiest direction's value by 0.15 eV on average (8% of the mean value), and by over 0.1 eV in 7 of 12, and the other direction's by 0.13 eV on average (6% of the mean value), and by over 0.1 eV in 3 of 11. One ordered boundary or interface at 0 K isn't a real one, which is more disordered and has many routes.", "lab_check": "This sort missed its lab check, of activation energies along wires' interfaces. Differences between liners or caps were off by 0.39 eV, or 128% of their measured size. Real liners and caps are often amorphous, and ours are crystals.", "clean_interface": {"method": "r²SCAN", "surface_cells_of_wire_and_partner": [4, 3], "angle_between_their_shortest_lattice_vectors_deg": 30.0, "wire_strain_percent": 0, "partner_principal_strains_percent": [-0.6, -0.6], "wire_thickness_A": 14.7, "partner_thickness_A": 11.0, "wire_atoms_in_a_full_layer": 12, "wire_atoms_added_at_the_interface": 0, "wires_outer_layers": [{"atoms": 12, "spacing_from_the_partners_first_layer_A": 2.31}], "pairs_across_the_interface": {"Cu-N": {"shortest_A": 3.84}, "Cu-Ta": {"shortest_A": 2.54, "within_3.62_A": {"pairs_per_nm2": 54.2, "mean_A": 2.9}}}, "work_of_separation_J_m2": 3.86, "work_of_parting_one_layer_within_the_wire_J_m2": 3.1, "found_by": "learned potentials' searches over translations and the number of the wire's atoms, with the lowest forms relaxed in r²SCAN. The orientation and termination were chosen, and the interface was kept sharp."}, "in_the_perfect_crystal": [{"defect": "H on a site", "searched": {"PET-MAD": {"starts": 5, "forms": 1}, "r²SCAN": {"forms": 1}}, "forms": [{"form": "A", "H": {"neighbours_A": {"Cu": [1.69, 1.69, 1.69]}, "next_atom_beyond_those_A": 2.79, "Voronoi_volume_A3": 10.0, "from_the_nearest_Cu_site_A": 1.2, "Bader_charge_e": -0.24}, "over_the_lowest_form_eV": {"r²SCAN": 0.0}}], "lowest_form_over_the_lowest_state_of_H_here_eV": {"r²SCAN": 0.96, "PBEsol": 1.08, "RPBE": 0.84}}, {"defect": "H as an interstitial", "searched": {"PET-MAD": {"starts": 23, "forms": 2, "paths": 8}, "r²SCAN": {"forms": 2, "paths": 1}}, "forms": [{"form": "A", "H": {"neighbours_A": {"Cu": [1.83, 1.83, 1.83, 1.83, 1.83, 1.83]}, "next_atom_beyond_those_A": 3.11, "Voronoi_volume_A3": 6.1, "Bader_charge_e": -0.28}, "over_the_lowest_form_eV": {"r²SCAN": 0.0}}, {"form": "B", "H": {"neighbours_A": {"Cu": [1.64, 1.64, 1.64, 1.64]}, "next_atom_beyond_those_A": 2.98, "Voronoi_volume_A3": 7.0, "Bader_charge_e": -0.3}, "over_the_lowest_form_eV": {"r²SCAN": 0.21}}], "lowest_form_over_the_lowest_state_of_H_here_eV": {"r²SCAN": 0.0, "PBEsol": 0.0, "RPBE": 0.0}, "main_hops": [{"hop": 1, "between_forms": ["A", "B"], "atoms_that_move_A": [["H", 1.54]], "H_at_the_top": {"neighbours_A": {"Cu": [1.59, 1.59, 1.59]}, "next_atom_beyond_those_A": 2.13, "Voronoi_volume_A3": 6.9, "Bader_charge_e": -0.27}, "top_over_its_two_ends_eV": {"r²SCAN": [0.36, 0.15]}, "top_over_the_lowest_form_eV": {"r²SCAN": 0.36}}], "lowest_route_in_any_direction": {"hops_in_a_repeat": 2, "repeat_A": 2.53, "highest_hop": 1, "migration_barrier_eV": {"r²SCAN": 0.36, "PBEsol": 0.4, "RPBE": 0.31}}}], "at_the_interface": [{"defect": "H on a site", "searched": {"PET-MAD": {"starts": 20, "forms": 4}, "r²SCAN": {"forms": 1}}, "forms": [{"form": "A", "H": {"height_A": 0.19, "neighbours_A": {"Ta": [1.95, 1.95, 1.95]}, "next_atom_beyond_those_A": 2.4, "Voronoi_volume_A3": 10.2, "from_the_nearest_Cu_site_A": 1.32, "Bader_charge_e": -0.61}, "over_the_lowest_form_eV": {"r²SCAN": 0.0}}], "lowest_form_over_the_lowest_state_of_H_here_eV": {"r²SCAN": 0.58, "PBEsol": 0.65, "RPBE": 0.52}}, {"defect": "H as an interstitial", "searched": {"PET-MAD": {"starts": 66, "forms": 16, "paths": 38}, "r²SCAN": {"forms": 3, "paths": 2}}, "forms": [{"form": "A", "H": {"height_A": 0.28, "neighbours_A": {"Ta": [1.94, 1.94, 1.95], "Cu": [2.12, 2.13, 2.13]}, "next_atom_beyond_those_A": 2.88, "Voronoi_volume_A3": 8.7, "Bader_charge_e": -0.63}, "over_the_lowest_form_eV": {"r²SCAN": 0.0}}, {"form": "B", "H": {"height_A": 0.29, "neighbours_A": {"Ta": [1.94, 1.94, 1.94], "Cu": [2.12, 2.13, 2.13]}, "next_atom_beyond_those_A": 2.88, "Voronoi_volume_A3": 8.7, "Bader_charge_e": -0.63}, "over_the_lowest_form_eV": {"r²SCAN": 0.01}}, {"form": "C", "H": {"height_A": 0.16, "neighbours_A": {"Cu": [1.75, 2.08], "Ta": [1.97, 1.98, 1.98]}, "next_atom_beyond_those_A": 2.48, "Voronoi_volume_A3": 8.5, "Bader_charge_e": -0.53}, "over_the_lowest_form_eV": {"r²SCAN": 0.21}}], "lowest_form_over_the_lowest_state_of_H_here_eV": {"r²SCAN": 0.0, "PBEsol": 0.0, "RPBE": 0.0}, "main_hops": [{"hop": 1, "between_forms": ["A", "C"], "atoms_that_move_A": [["H", 1.69]], "H_at_the_top": {"height_A": 0.03, "neighbours_A": {"Cu": [1.66], "Ta": [1.88, 1.88]}, "next_atom_beyond_those_A": 2.14, "Voronoi_volume_A3": 8.6, "Bader_charge_e": -0.51}, "top_over_its_two_ends_eV": {"r²SCAN": [0.48, 0.26]}, "top_over_the_lowest_form_eV": {"r²SCAN": 0.48}}, {"hop": 2, "between_forms": ["B", "C"], "atoms_that_move_A": [["H", 1.69]], "H_at_the_top": {"height_A": 0.01, "neighbours_A": {"Cu": [1.68, 2.1], "Ta": [1.89, 1.89]}, "next_atom_beyond_those_A": 2.36, "Voronoi_volume_A3": 8.6, "Bader_charge_e": -0.51}, "top_over_its_two_ends_eV": {"r²SCAN": [0.46, 0.26]}, "top_over_the_lowest_form_eV": {"r²SCAN": 0.48}}], "lowest_route_along_[-101]": {"hops_in_a_repeat": 4, "repeat_A": {"[-101]": 5.06, "[1-21]": 0.0}, "highest_hop": 2, "migration_barrier_eV": {"r²SCAN": 0.48, "PBEsol": 0.47, "RPBE": 0.43}}, "lowest_route_along_[1-21]": {"hops_in_a_repeat": 4, "repeat_A": {"[-101]": 2.53, "[1-21]": 4.38}, "highest_hop": 2, "migration_barrier_eV": {"r²SCAN": 0.48, "PBEsol": 0.47, "RPBE": 0.43}}}], "result": {"in the perfect crystal": {"carried_in_r²SCAN_by": "H as an interstitial", "activation_energy_eV": {"r²SCAN": 0.36, "PBEsol": 0.4, "RPBE": 0.31}}, "along [-101]": {"carried_in_r²SCAN_by": "H as an interstitial", "activation_energy_eV": {"r²SCAN": 0.48, "PBEsol": 0.47, "RPBE": 0.43}}, "along [1-21]": {"carried_in_r²SCAN_by": "H as an interstitial", "activation_energy_eV": {"r²SCAN": 0.48, "PBEsol": 0.47, "RPBE": 0.43}}, "segregation_energy_eV_negative_if_bound": {"r²SCAN": -0.62, "PBEsol": -0.56, "RPBE": -0.66}, "easiest_top_over_the_lowest_state_in_the_perfect_crystal_eV": {"r²SCAN": -0.14, "PBEsol": -0.09, "RPBE": -0.23}, "easiest_direction_less_the_perfect_crystal_eV": {"r²SCAN": 0.12, "PBEsol": 0.07, "RPBE": 0.12}, "agreement": "The methods agree on the sign. In r²SCAN, PBEsol and RPBE the activation energy is higher along the interface. They span 0.05 eV, or 42% of the largest.", "with_the_segregation_energy_counted": {"about": "That difference plus the segregation energy is the change in the activation energy of the flux of H, while it's dilute and in equilibrium with the perfect crystal. A strongly bound one soon fills its sites, and then gains less.", "easiest_direction_less_the_perfect_crystal_eV": {"r²SCAN": -0.5, "PBEsol": -0.5, "RPBE": -0.54}, "agreement": "The methods agree on the sign. In r²SCAN, PBEsol and RPBE that flux has a lower activation energy along the interface. They span 0.04 eV, or 7% of the largest."}, "log10_rates": {"about": "The common logarithm of (kT/h) exp(−E/kT), per second, with that activation energy as E. The prefactor is assumed, and entropies and correlation are left out, so it may be off by a few powers of ten.", "at_100_C": {"easiest direction": {"r²SCAN": 6.4, "PBEsol": 6.5, "RPBE": 7.1, "spread": 0.7}, "perfect crystal": {"r²SCAN": 8.0, "PBEsol": 7.5, "RPBE": 8.7, "spread": 1.2}}, "at_400_C": {"easiest direction": {"r²SCAN": 9.6, "PBEsol": 9.6, "RPBE": 9.9, "spread": 0.3}, "perfect crystal": {"r²SCAN": 10.5, "PBEsol": 10.2, "RPBE": 10.8, "spread": 0.6}}}}, "structures": {"of": "H as an interstitial, at the interface, relaxed in r²SCAN", "cell_A": [[7.5849, 4.3791, 0.0], [-7.5849, 4.3791, 0.0], [0.0, 0.0, 25.7241]], "interface_at_z_A": 12.86, "symbols": "Cu Cu Cu Cu N N N Ta Ta Ta Cu Cu Cu Cu N N N Ta Ta Ta Cu Cu Cu Cu N N N Ta Ta Ta Cu Cu Cu Cu Cu Cu Cu Cu Cu Cu Cu Cu Cu Cu Cu Cu Cu Cu Cu Cu Cu Cu Cu Cu Ta Ta Ta N N N Ta Ta Ta N N N Ta Ta Ta Cu Cu Cu Cu Cu Cu Cu Cu Cu Cu Cu Cu Cu Cu Cu Cu Cu Cu Cu Cu Cu Cu Cu Cu Ta Ta Ta N N N Ta Ta Ta N N N Ta Ta Ta Cu Cu Cu Cu Cu Cu Cu Cu Cu Cu Cu Cu Cu Cu Cu Cu Cu Cu Cu Cu Cu Cu Cu Cu Ta Ta Ta N N N Ta Ta Ta N N N Ta Ta Ta H", "lowest_form_A": [[0.8, 1.46, 24.98], [-0.38, 3.5, 25.01], [2.15, 3.8, 25.01], [3.15, 1.46, 25.01], [2.48, 4.38, 21.23], [2.49, 1.46, 21.23], [-0.05, 2.93, 21.23], [1.62, 0.02, 22.7], [4.19, 1.46, 22.7], [1.63, 2.9, 22.7], [-1.73, 5.84, 24.98], [-2.91, 7.88, 25.01], [-0.38, 8.18, 25.01], [0.62, 5.84, 25.01], [-0.05, 8.76, 21.23], [-0.04, 5.84, 21.23], [-2.58, 7.31, 21.23], [-0.9, 4.4, 22.7], [1.66, 5.84, 22.7], [-0.9, 7.28, 22.7], [3.32, 5.84, 24.98], [2.14, 7.88, 25.01], [4.68, 8.18, 25.01], [5.68, 5.84, 25.01], [5.01, 8.76, 21.23], [5.01, 5.84, 21.23], [2.48, 7.31, 21.23], [4.15, 4.4, 22.7], [6.72, 5.84, 22.7], [4.15, 7.28, 22.7], [2.03, 0.7, 1.36], [0.84, 2.92, 1.36], [3.32, 2.92, 1.36], [4.57, 0.77, 1.36], [3.32, 0.0, 3.42], [2.06, 2.18, 3.43], [-0.47, 2.2, 3.43], [0.79, 0.0, 3.43], [0.8, 1.46, 5.49], [-0.47, 3.65, 5.49], [2.06, 3.65, 5.49], [3.33, 1.46, 5.49], [2.07, 0.74, 7.55], [0.79, 2.92, 7.55], [3.32, 2.92, 7.55], [4.59, 0.72, 7.55], [3.32, -0.02, 9.61], [2.04, 2.22, 9.62], [-0.48, 2.15, 9.62], [0.84, 0.01, 9.62], [2.1, 3.81, 11.66], [3.16, 1.4, 11.66], [0.8, 1.47, 11.74], [-0.39, 3.5, 11.7], [1.62, 0.02, 14.01], [4.2, 1.43, 14.03], [1.59, 2.9, 14.03], [2.48, 4.38, 15.48], [2.48, 1.46, 15.48], [-0.05, 2.93, 15.49], [1.64, 0.0, 16.91], [4.17, 1.46, 16.91], [1.64, 2.92, 16.91], [5.01, 0.0, 18.36], [2.48, 1.46, 18.36], [-0.05, 2.92, 18.36], [1.64, 0.0, 19.81], [4.17, 1.46, 19.81], [1.64, 2.92, 19.81], [-0.49, 5.08, 1.36], [-1.69, 7.29, 1.36], [0.8, 7.3, 1.36], [2.04, 5.15, 1.36], [0.8, 4.38, 3.42], [-0.46, 6.56, 3.43], [-2.99, 6.58, 3.43], [-1.74, 4.38, 3.43], [-1.73, 5.84, 5.49], [-3.0, 8.03, 5.49], [-0.47, 8.02, 5.49], [0.8, 5.84, 5.49], [-0.46, 5.12, 7.55], [-1.74, 7.3, 7.55], [0.8, 7.3, 7.56], [2.06, 5.1, 7.55], [0.78, 4.38, 9.61], [-0.5, 6.6, 9.62], [-3.01, 6.53, 9.62], [-1.69, 4.38, 9.62], [-0.36, 8.19, 11.7], [0.6, 5.84, 11.7], [-1.75, 5.84, 11.74], [-2.87, 7.91, 11.66], [-0.9, 4.4, 14.02], [1.66, 5.85, 14.01], [-0.9, 7.28, 14.01], [-0.05, 8.76, 15.48], [-0.04, 5.84, 15.48], [-2.58, 7.3, 15.48], [-0.89, 4.38, 16.91], [1.64, 5.84, 16.91], [-0.89, 7.3, 16.91], [2.48, 4.38, 18.36], [-0.05, 5.84, 18.36], [-2.58, 7.3, 18.36], [-0.89, 4.38, 19.81], [1.64, 5.84, 19.81], [-0.89, 7.3, 19.81], [4.56, 5.08, 1.37], [3.36, 7.29, 1.36], [5.85, 7.3, 1.36], [7.1, 5.15, 1.36], [5.85, 4.38, 3.42], [4.59, 6.56, 3.43], [2.06, 6.58, 3.43], [3.32, 4.38, 3.43], [3.32, 5.84, 5.49], [2.06, 8.03, 5.49], [4.59, 8.03, 5.49], [5.86, 5.84, 5.49], [4.6, 5.12, 7.55], [3.32, 7.3, 7.55], [5.85, 7.3, 7.56], [7.12, 5.1, 7.55], [5.87, 4.38, 9.61], [4.56, 6.6, 9.62], [2.04, 6.52, 9.62], [3.37, 4.38, 9.62], [4.68, 8.17, 11.69], [5.69, 5.84, 11.69], [3.33, 5.82, 11.74], [2.15, 7.86, 11.71], [4.17, 4.43, 14.03], [6.72, 5.84, 14.02], [4.16, 7.28, 14.01], [5.01, 8.76, 15.49], [5.02, 5.84, 15.49], [2.48, 7.31, 15.48], [4.17, 4.38, 16.91], [6.7, 5.84, 16.91], [4.17, 7.3, 16.91], [7.54, 4.38, 18.36], [5.01, 5.84, 18.36], [2.48, 7.3, 18.36], [4.17, 4.38, 19.81], [6.69, 5.84, 19.8], [4.17, 7.3, 19.81], [3.32, 2.92, 13.14]], "top_of_the_easiest_route_A": [[0.8, 1.46, 24.98], [-0.38, 3.5, 25.01], [2.15, 3.8, 25.01], [3.15, 1.46, 25.01], [2.48, 4.38, 21.23], [2.49, 1.46, 21.23], [-0.05, 2.93, 21.23], [1.62, 0.02, 22.7], [4.19, 1.46, 22.7], [1.63, 2.9, 22.7], [-1.73, 5.84, 24.98], [-2.91, 7.88, 25.01], [-0.38, 8.18, 25.01], [0.62, 5.84, 25.01], [-0.05, 8.76, 21.23], [-0.04, 5.84, 21.23], [-2.58, 7.31, 21.23], [-0.9, 4.4, 22.7], [1.66, 5.84, 22.7], [-0.9, 7.28, 22.7], [3.32, 5.84, 24.98], [2.14, 7.88, 25.01], [4.68, 8.18, 25.01], [5.68, 5.84, 25.01], [5.01, 8.76, 21.23], [5.01, 5.84, 21.23], [2.48, 7.31, 21.23], [4.15, 4.4, 22.7], [6.72, 5.84, 22.7], [4.15, 7.28, 22.7], [2.01, 0.71, 1.36], [0.81, 2.92, 1.36], [3.3, 2.93, 1.36], [4.55, 0.78, 1.36], [3.28, 0.02, 3.42], [2.02, 2.2, 3.42], [-0.51, 2.21, 3.42], [0.75, 0.01, 3.42], [0.74, 1.48, 5.48], [-0.53, 3.67, 5.48], [2.0, 3.67, 5.48], [3.26, 1.48, 5.48], [1.98, 0.77, 7.55], [0.71, 2.95, 7.54], [3.24, 2.95, 7.56], [4.5, 0.76, 7.53], [3.21, 0.05, 9.62], [1.94, 2.26, 9.62], [-0.58, 2.16, 9.57], [0.73, 0.03, 9.61], [2.04, 3.84, 11.67], [3.03, 1.51, 11.74], [0.68, 1.52, 11.71], [-0.65, 3.56, 11.52], [1.64, 0.03, 14.01], [4.2, 1.45, 14.02], [1.67, 2.88, 14.05], [2.49, 4.38, 15.49], [2.5, 1.45, 15.5], [-0.04, 2.92, 15.49], [1.65, -0.0, 16.91], [4.18, 1.46, 16.91], [1.65, 2.92, 16.92], [5.02, -0.0, 18.36], [2.49, 1.46, 18.36], [-0.04, 2.92, 18.36], [1.64, 0.0, 19.81], [4.17, 1.46, 19.81], [1.64, 2.92, 19.81], [-0.52, 5.09, 1.36], [-1.71, 7.3, 1.36], [0.78, 7.31, 1.36], [2.02, 5.16, 1.36], [0.76, 4.39, 3.42], [-0.5, 6.58, 3.42], [-3.04, 6.59, 3.43], [-1.78, 4.39, 3.42], [-1.79, 5.86, 5.48], [-3.06, 8.05, 5.49], [-0.53, 8.04, 5.49], [0.74, 5.86, 5.48], [-0.54, 5.14, 7.54], [-1.82, 7.32, 7.55], [0.72, 7.32, 7.55], [1.99, 5.13, 7.54], [0.7, 4.42, 9.61], [-0.59, 6.63, 9.62], [-3.12, 6.56, 9.62], [-1.82, 4.43, 9.56], [-0.5, 8.24, 11.7], [0.54, 5.91, 11.71], [-1.82, 5.87, 11.73], [-3.01, 7.9, 11.68], [-0.89, 4.41, 14.02], [1.67, 5.85, 14.03], [-0.89, 7.27, 14.02], [-0.04, 8.75, 15.49], [-0.03, 5.84, 15.49], [-2.57, 7.3, 15.48], [-0.88, 4.38, 16.91], [1.65, 5.84, 16.91], [-0.88, 7.3, 16.91], [2.49, 4.38, 18.36], [-0.04, 5.84, 18.36], [-2.57, 7.3, 18.36], [-0.89, 4.38, 19.81], [1.64, 5.84, 19.81], [-0.89, 7.3, 19.81], [4.54, 5.09, 1.36], [3.34, 7.3, 1.36], [5.83, 7.31, 1.36], [7.08, 5.16, 1.36], [5.81, 4.39, 3.42], [4.55, 6.58, 3.42], [2.02, 6.59, 3.43], [3.28, 4.39, 3.43], [3.27, 5.86, 5.49], [2.0, 8.05, 5.49], [4.52, 8.05, 5.48], [5.8, 5.86, 5.48], [4.52, 5.15, 7.55], [3.24, 7.33, 7.56], [5.77, 7.32, 7.54], [7.04, 5.12, 7.54], [5.75, 4.41, 9.62], [4.47, 6.64, 9.63], [1.95, 6.56, 9.61], [3.27, 4.42, 9.61], [4.5, 8.25, 11.68], [5.57, 5.86, 11.74], [3.22, 5.88, 11.74], [2.02, 7.92, 11.66], [4.17, 4.41, 14.01], [6.71, 5.81, 14.02], [4.17, 7.27, 14.01], [5.02, 8.75, 15.49], [5.03, 5.84, 15.49], [2.49, 7.3, 15.48], [4.18, 4.38, 16.91], [6.7, 5.84, 16.91], [4.18, 7.3, 16.91], [7.54, 4.38, 18.36], [5.02, 5.84, 18.36], [2.49, 7.3, 18.36], [4.17, 4.38, 19.81], [6.7, 5.84, 19.81], [4.17, 7.3, 19.81], [0.34, 3.54, 12.88]]}, "run_times": ["search for forms and paths on the learned potential PET-MAD, 11 runs (108 to 148 atoms): 2 to 261 s each on 8 vCPUs (AMD EPYC, Intel Xeon).", "search for forms and paths on the learned potential PET-MAD (148 atoms): 945 s on 16 vCPUs (AMD EPYC).", "force constants on the learned potential PET-MAD, from which DFT's optimiser starts, 5 runs (147 to 148 atoms): 45 to 97 s each on 8 vCPUs (AMD EPYC, Intel Xeon).", "r²SCAN relaxations of forms, paths and saddles in the DFT code, 5 runs (147 to 148 atoms): 16 to 49 s each on one H100.", "r²SCAN single point, with a search for lower electronic states, in the DFT code, 7 runs (108 to 148 atoms): 42 to 64 s each on one H100.", "PBEsol stresses of the perfect crystal, for its lattice, in the DFT code (1 atoms): 4 s on 16 vCPUs (AMD EPYC).", "PBEsol single point, with a search for lower electronic states, in the DFT code, 7 runs (108 to 148 atoms): 22 to 38 s each on one H100.", "RPBE stresses of the perfect crystal, for its lattice, in the DFT code (1 atoms): 5 s on 16 vCPUs (AMD EPYC).", "RPBE single point, with a search for lower electronic states, in the DFT code, 7 runs (108 to 148 atoms): 26 to 37 s each on one H100.", "r²SCAN single point, with a search for lower electronic states, in the DFT code (147 atoms): 59 s on one H200.", "PBEsol single point, with a search for lower electronic states, in the DFT code (147 atoms): 34 s on one H200.", "RPBE single point, with a search for lower electronic states, in the DFT code (147 atoms): 35 s on one H200.", "r²SCAN relaxations of forms, paths and saddles in the DFT code, 4 runs (108 to 109 atoms): 180 to 434 s each on 8 vCPUs (AMD EPYC, AMD EPYC 9755).", "r²SCAN single point, with a search for lower electronic states, in the DFT code, 4 runs (108 to 109 atoms): 494 to 592 s each on 16 vCPUs (AMD EPYC).", "PBEsol single point, with a search for lower electronic states, in the DFT code, 2 runs (109 atoms): 425 to 431 s each on 16 vCPUs (AMD EPYC 9755).", "RPBE single point, with a search for lower electronic states, in the DFT code, 2 runs (109 atoms): 459 to 917 s each on 16 vCPUs (Intel Xeon 6975P-C, Intel Xeon Platinum 8375C)."]}